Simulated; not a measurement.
{"formula": "Fr2Li2P2Se6", "space_group": "C2/m", "property": "relaxed structure and formation energy", "method": {"name": "r²SCAN+rVV10", "program": "dft", "known_error": "On compounds with a large volume per atom in our tests, it missed measured formation enthalpies by 0.06 eV per atom and volumes by 1.7% on average."}, "notes": ["The values with spin–orbit coupling rest on a further run, with no atom moved. All the others leave it out.", "The hull is built from a list of measured and predicted phases of these elements, in the same method. Most of those were relaxed by a learned potential and then loosely by DFT, which in a few left the potential's cell as it was.", "A label such as Se1 counts that element's sites, in the structure's order.", "Our list of phases has no other structure of this formula, so none was compared.", "Nearly all the compounds of Fr from which the hull is built are copies of like elements' compounds, so a missing competing phase is likelier than usual.", "Francium has no stable isotope, so this crystal is radioactive.", "The gap in r²SCAN+rVV10 is typically 20 to 30% too narrow, by our tests."], "structure": {"cell": {"a": 13.22, "b": 7.636, "c": 7.353, "beta": 99.69}, "sites": [["Fr", "4i", 0.1587, 0, 0.3302], ["Li", "4g", 0, 0.3154, 0], ["P", "4i", 0.4806, 0, 0.3432], ["Se", "4i", 0.374, 0, 0.7637], ["Se", "8j", 0.103, 0.2571, 0.7383]], "relaxed_in": "r²SCAN+rVV10", "before_relaxation": {"source": "a guess, made by putting other elements into another crystal's structure, with its cell estimated from like compounds, by learned potentials and a fit to DFT's volumes", "space_group": "C2/m", "cell": {"a": 13.391, "b": 7.779, "c": 7.449, "beta": 96.3}, "sites": [["Fr", "4i", 0.1583, 0, 0.3297], ["Li", "4g", 0, 0.3166, 0], ["P", "4i", 0.4811, 0, 0.3455], ["Se", "4i", 0.3749, 0, 0.7754], ["Se", "8j", 0.1016, 0.2597, 0.7273]]}}, "values": {"formation_energy_eV_per_atom": -0.893, "energy_above_hull_meV_per_atom": 12, "band_gap_eV": 1.85, "gap_is_direct": false, "least_direct_gap_eV": 1.87, "density_g_per_cm3": 4.52, "volume_Å3_per_atom": 30.49, "magnetic_order": "none", "formation_energy_with_spin_orbit_eV_per_atom": -0.893, "band_gap_with_spin_orbit_eV": 1.85, "least_direct_gap_with_spin_orbit_eV": 1.87, "dimensions_of_bonding": 3, "is_polar": false, "nearest_neighbours_Å": {"P–Se": 2.19, "Li–Se": 2.58, "Fr–Se": 3.76}, "neighbours": {"Fr": "9 Se at 3.76 to 3.94 Å and 2 Li at 3.79 Å [2 more Se at 4.72 Å]", "Li": "4 Se (2 at 2.58 and 2 at 2.61 Å) [LiSe₄, with angles of 87, 103, 115 and 160°]", "P": "3 Se (2 at 2.19 and 1 at 2.20 Å) and 1 P at 2.28 Å", "Se1": "1 P at 2.20 Å, 2 Li at 2.61 Å and 3 Fr (2 at 3.89 and 1 at 3.90 Å)", "Se2": "1 P at 2.19 Å, 1 Li at 2.58 Å and 3 Fr (2 at 3.76 and 1 at 3.94 Å)"}, "shortest_distances_of_other_pairs_Å": {"Li–Li": 2.82, "Fr–P": 4.24}, "lowest_mixture_of_other_formulas": [{"formula": "Li4P2Se6", "space_group": "P-3m1", "share_of_atoms": 0.5, "formation_energy_eV_per_atom": -0.858, "structure_is_by_analogy": true}, {"formula": "Fr3PSe4", "space_group": "Pnma", "share_of_atoms": 0.375, "formation_energy_eV_per_atom": -1.05, "structure_is_by_analogy": true}, {"formula": "Fr5P5Se12", "space_group": "P-4", "share_of_atoms": 0.115, "formation_energy_eV_per_atom": -0.718, "structure_is_by_analogy": true}, {"formula": "P", "share_of_atoms": 0.01}], "energy_above_that_mixture_meV_per_atom": 12}, "notes_on_the_results": {"notes": ["DFT reaches this structure both by itself and after a learned potential has taken the relaxation's first steps. No distortion of lower symmetry was looked for, except any that an order of spins or orbitals brings, so the crystal may be unstable against one.", "Through its 4 Se, Li shares edges with 1 Li and 2 P. Through its 3 Se, P shares edges with 2 Li. That count leaves out Fr.", "The formation energy is relative to bcc Fr (a calculated form, as the solid has never been made), bcc Li, black P (measured enthalpies usually start from red P or else from white P, which lies higher) and trigonal Se.", "The relaxed crystal is itself among the listed phases, one built by analogy with a form of CsLiPSe₃.", "No moments survive from a start with parallel spins.", "The band gap is indirect, from Γ to the zone-boundary point k = (0, 0, 0.5). The least direct gap lies at Γ. Here k is in the reciprocal axes of the conventional cell."]}, "run_times": {"relaxation_and_ground_state": ["The learned potential PET-MAD, first guess at the structure, which DFT may not use (12 atoms): 9 s on 4 vCPUs (AMD EPYC).", "r²SCAN+rVV10 single point, 3 runs (12 atoms, 24 k-points): from 63 s to 1.8 min (spin-polarised) on 4 vCPUs (Intel Xeon), summing to 4.6 min.", "r²SCAN+rVV10 single point (12 atoms, 5×5×5 k-mesh): 28 s on 16 vCPUs (Intel Xeon).", "r²SCAN+rVV10 relaxation, 2 runs (12 atoms): 60 s (18 k-points, 6 steps) and 83 s (24 k-points, 9 steps) on 16 vCPUs (Intel Xeon).", "r²SCAN+rVV10 single point with band energies (12 atoms, 24 k-points, bands at 67 k-points): 9 s on 16 vCPUs (AMD EPYC).", "r²SCAN+rVV10 single point with band energies (12 atoms, 24 k-points, bands at 20 k-points): 79 s on 4 vCPUs (Intel Xeon).", "r²SCAN+rVV10+SOC single point with band energies (12 atoms, 24 k-points, bands at 11 k-points): 74 s on 16 vCPUs (Intel Xeon).", "Together these used 92 vCPU-minutes."]}}